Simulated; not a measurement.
{"material": "Pm-3m TaIr₃(110) on F-43m AlAs(110)", "family": "metals on semiconductors and insulators", "design": {"substrate": "AlAs", "film": "TaIr3", "fit": 1}, "method": "One abrupt interface between two stoichiometric slabs in vacuum, at 0 K, with the film strained to the substrate. Indices are on the axes of each space group's standard setting. Each crystal was relaxed beforehand in r²SCAN+rVV10 in VASP. The learned potential PET-MAD ranked its faces and endings, and with D3 chose the arrangement, and but for magnetic metals and some other magnets set the film's thinning and inner displacements and each slab's far face, which DFT holds as they are. r²SCAN+rVV10 in our DFT code (PAW, 480 eV, dipole correction) relaxed up to 6 Å on each side of the interface, and the same atoms of each slab alone, for up to three pairs of endings. The values are those of the pair with the highest work of separation less the cost of its two cuts, which is the potential's less what the bare slabs gain in DFT. Band edges are those of the unstrained bulk crystals in HSE06, plus any spin–orbit shift from r²SCAN in VASP, lined up by the atoms' potentials in each slab's middle, and followed to the interface along any field there.", "check_against_measurements": {"summary": "The barriers were compared with published measurements on 249 pairs, whatever face was measured and with a pair's two barriers related by its measured gap, and were 0.45 eV off for electrons and 0.53 for holes (root mean square), with the largest misses on wide gaps. Their differences between two substrates under one metal beat predicting none, though for electrons only narrowly without the gaps of over 5 eV, but those between two metals on one substrate didn't: they were 0.44 eV off against 0.38, though 70% of those measured at 0.2 eV or more had the right sign. The works were compared with those of 62 pairs, mostly from liquid drops on ceramics or glass and then raised by 28% (the median by which the solid metals' calculated surface energies exceed their liquids' measured surface tensions), and were 0.76 J/m² too high on average, most of all on nitrides, SiC and diamond, and their differences were worse than predicting none (1.04 against 0.54 J/m²). The dipole is unchecked. Where two metals' barriers were calculated to differ by 0.65 eV or more, the measured difference was typically a third of that, so a ranking of metals is the calculation's, and may not hold in real contacts. The 25 electron barriers that were calculated at 0.6 eV or less, with 1.5 eV or more for holes, were 0.5 eV too low on average. About a fifth of the library was added after this comparison: most of its magnets, ordered alloys and semimetals, every crystal of over 24 atoms, and those with Pr, Nd or a noble gas. Eleven electron barriers with those metals, seven of them Cr's, were then 0.77 eV off, or 0.43 without Cr on BN, which was 2.2 eV too low. Three more were stopped unfinished.", "properties": {"electron barrier": {"bar": "missed, with an error in a change of substrate of 0.63 eV, against a bar of 0.40 and 1.31 for predicting no change", "least_change_taken_as_resolved": "0.65 eV"}, "hole barrier": {"bar": "missed, with an error in a change of substrate of 0.80 eV, against a bar of 0.40 and 1.71 for predicting no change", "least_change_taken_as_resolved": "0.8 eV"}}, "failed": {"a barrier's change between two metals on one substrate": "an error of 0.44 eV, against a bar of 0.40 and 0.38 for predicting no change", "work of separation": "an error in a change of 1.04 J/m², against a bar of 0.45 and 0.54 for predicting no change"}}, "known_limit": "Against measurements of liquid metals on crystals with a gap, this method's works of separation did worse than predicting no change. They are those of ideal, clean faces, and can be many times the measured ones, above all on diamond, SiC and nitrides. Our DFT code often warns that a k-mesh, which is shifted off Γ, lacks the crystal's symmetry. For 107 bulk crystals with that warning, the HSE06 gaps were within 0.1 eV of VASP's. Its effect on the slabs is untested.", "warnings": ["Nothing tests how far the two crystals would react in time, or whether this interface could be grown. Other faces, endings or oxygen contents can give very different values."], "caution": "Some of these results are doubtful; see the notes after them.", "substrate": {"formula": "AlAs", "space_group": "F-43m", "lattice_lengths_A": [5.667, 5.667, 5.667], "face": "(110)", "cells_in_the_ending": 1, "outer_planes_before_relaxing": "AlAs, AlAs at 2.0 Å", "on_the_relaxed_bare_face": "each element's outermost atom lies at a depth of 0.0 Å for As and 0.7 Å for Al", "hse06_gap_eV": 1.98, "r2scan_rvv10_gap_without_spin_orbit_coupling_eV": 1.76, "spin_orbit_coupling_included": true, "bare_ionisation_energy_eV": 5.74, "bare_electron_affinity_eV": 3.76}, "film": {"formula": "TaIr3", "space_group": "Pm-3m", "lattice_lengths_A": [3.886, 3.886, 3.886], "face": "(110)", "cells_in_the_ending": 1, "outer_planes_before_relaxing": "Ir₂, TaIr at 1.4 Å, Ir₂ at 2.7 Å", "on_the_relaxed_bare_face": "each element's outermost atom lies at a depth of 0.0 Å for Ir and 1.2 Å for Ta", "note": "The lattice lengths are the unstrained crystal's, and the bare levels the strained film's.", "bare_work_function_eV": 4.56}, "fit": "1 cell of TaIr₃(110) on 1 of AlAs(110), with [001] along [1-10], in 22.7 Å² and 38 atoms; the film is strained by +3.1% and +3.1% in the plane and −1.2% along its normal", "values": {"electron_barrier_eV": 0.93, "hole_barrier_eV": 1.05, "work_of_separation_J_per_m2": 3.53, "shortest_distance_across_A": 2.3, "interface_dipole_eV": -0.14}, "standard_errors": {}, "definitions": {"electron_barrier_eV": "The substrate's conduction edge less the Fermi level.", "hole_barrier_eV": "The Fermi level less the substrate's valence edge.", "work_of_separation_J_per_m2": "The energy to part the interface into two relaxed slabs, with the film still strained.", "shortest_distance_across_A": "The shortest distance between an atom of the substrate and one of the film.", "interface_dipole_eV": "How far joining raises the film's levels against the substrate's, from where a common vacuum level puts them."}, "search": ["the learned potential PET-MAD, with D3's dispersion, relaxed 32 placings of 2 pairs of endings, and has a work of separation of 3.58 J/m² for this one", "AlAs ends, before relaxing and in one cell of its face, in AlAs, AlAs at 2.0 Å", "TaIr₃ ends, before relaxing and in one cell of its face, in Ir₂, TaIr at 1.4 Å, Ir₂ at 2.7 Å"], "other_endings": ["in the same DFT with TaIr₃ ending in TaIr, Ir₂ at 1.4 Å, TaIr at 2.7 Å, which ranks 0.83 J/m² behind: electron barrier 1.32 eV, hole barrier 0.66 eV, dipole −0.95 eV and work of separation 2.71 J/m², with a bare work function of 4.14 eV for TaIr₃ and Ir–Al nearest across (its joined cell's furthest atom, of As, moved 0.60 Å)"], "bonding": "shortest distance across 2.30 Å (Ir–As, the film's atom first); contacts within 1.17 times their covalent radii and 0.7 Å of both atoms' shortest: Ir–As 8.8 per nm² at 2.30–2.32 Å, Ir–Al 22.0 per nm² at 2.55–2.71 Å", "structure": {"cell_A": [[4.007, 0.0, 0.0], [0.0, 5.667, 0.0], [0.0, 0.0, 43.2]], "symbols": "Al As Al As Al As Al As Al As Al As Al As Al As Al As Ta Ir Ir Ir Ta Ir Ir Ir Ta Ir Ir Ir Ta Ir Ir Ir Ta Ir Ir Ir", "substrate_atoms": 18, "positions_from_the_learned_potential_A": [[4.0, 5.24, 7.27], [2.0, 4.08, 6.59], [2.0, 2.85, 8.71], [4.01, 1.43, 8.83], [0.0, 5.65, 10.83], [2.0, 4.22, 10.79], [2.0, 2.83, 12.81], [0.0, 1.42, 12.81], [0.0, 0.0, 14.82], [2.0, 4.25, 14.82], [2.0, 2.83, 16.82], [0.0, 1.42, 16.82], [0.0, 0.01, 18.84], [2.0, 4.29, 18.77], [2.01, 2.76, 20.63], [0.0, 1.38, 20.89], [4.0, 1.04, 23.41], [2.0, 3.96, 22.76], [4.0, 3.95, 36.56], [4.0, 1.1, 36.61], [2.0, 2.55, 35.51], [2.0, 5.33, 35.51], [4.0, 1.11, 34.05], [4.0, 3.94, 34.04], [2.0, 5.37, 32.71], [2.0, 2.52, 32.71], [4.0, 3.94, 31.33], [4.0, 1.11, 31.33], [2.0, 2.53, 29.97], [2.0, 5.36, 29.98], [4.0, 1.11, 28.63], [4.0, 3.95, 28.58], [2.0, 5.34, 27.25], [2.0, 2.55, 27.26], [4.0, 3.94, 25.86], [4.0, 1.11, 25.97], [2.0, 2.47, 24.55], [1.99, 5.41, 24.54]], "relaxed_positions_A": [[4.0, 5.24, 7.27], [2.0, 4.08, 6.59], [2.0, 2.85, 8.71], [4.01, 1.43, 8.83], [0.0, 5.65, 10.83], [2.0, 4.22, 10.79], [2.0, 2.83, 12.81], [0.0, 1.42, 12.81], [0.0, 0.0, 14.82], [2.0, 4.25, 14.82], [2.0, 2.83, 16.82], [0.0, 1.42, 16.82], [-0.0, 0.02, 18.86], [2.0, 4.29, 18.77], [2.0, 2.76, 20.64], [-0.0, 1.37, 20.91], [4.0, 1.06, 23.46], [2.0, 3.94, 22.8], [4.0, 3.94, 36.58], [4.0, 1.1, 36.63], [2.0, 2.55, 35.53], [2.0, 5.33, 35.53], [4.0, 1.11, 34.07], [4.0, 3.94, 34.06], [2.0, 5.36, 32.73], [2.0, 2.52, 32.73], [4.0, 3.94, 31.35], [4.0, 1.11, 31.35], [2.0, 2.52, 29.99], [2.0, 5.36, 30.0], [4.0, 1.1, 28.64], [4.0, 3.94, 28.64], [2.0, 5.32, 27.29], [2.0, 2.56, 27.3], [4.0, 3.93, 25.93], [4.0, 1.11, 26.01], [2.0, 2.47, 24.6], [2.0, 5.41, 24.58]], "largest_force_eV_per_A": 0.022}, "notes_on_the_results": {"warnings": ["The joined cell has rearranged, moving an atom of Al in AlAs by 1.2 Å, and another search could end elsewhere.", "The crystals have begun to react or mix, and the values include that. These atoms have lost at least half of their shortest bonds to their own crystal, and are bonded to the other: 1 Al of AlAs (from As to Ir) and 1 As of AlAs (from Al to Ir)."]}, "run_times": ["structure search with the learned potential PET-MAD and D3 (38 atoms): 99 s on 16 vCPUs (AMD EPYC).", "r²SCAN+rVV10 potentials and edges of a bulk crystal in our DFT code (2 atoms): 4 s on 16 vCPUs (AMD EPYC).", "HSE06 band edges of a bulk crystal in our DFT code (2 atoms): 6 s on 16 vCPUs (AMD EPYC).", "r²SCAN+rVV10 relaxation of a slab in our DFT code, 5 runs (18 to 38 atoms): 13 to 250 s each on 16 vCPUs (AMD EPYC, Intel Xeon).", "r²SCAN+rVV10 single point of a slab in our DFT code, 5 runs (18 to 38 atoms): 15 to 88 s each on 16 vCPUs (AMD EPYC, Intel Xeon)."]}